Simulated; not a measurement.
{"film": "amorphous In–Ga–Zn oxide (In:Ga:Zn = 2:1:1)", "defect": "one added O", "method": "Plane-wave PAW DFT in our DFT code, at the one k-point (¼, ¼, ¼) and at the film's own fixed lattice. r²SCAN found the structures, with the middle of a smooth cutoff at 330 eV in the searches and then at 540 eV. HSE06, DD-PBE0 and HISS are single points at those structures, at 510 eV. DD-PBE0 has 1/ε∞ = 0.267 of exact exchange, by the film's calculated ε∞, and HISS is a double range-separated hybrid. An even number of electrons was relaxed without spin, and then tested for a lower magnetic state in r²SCAN, but in the hybrids only at a peroxide's saddles with a narrow gap. \"HSE06, relaxed\" is no single point, but has each structure converged again in HSE06. At each charge DFT relaxed starting structures about the site. Where a first round of those gave a form of the wanted sort, with an even number of electrons, a learned potential proposed more. The lowest form of that sort was taken, which needn't be the lowest in the cell. Where hops were searched, it then settled, step by step, into any lower minimum that it reaches with its charge kept, either over less than 0.2 eV or, if that minimum is no hop away, by a way no higher than its lowest hop. The film wasn't annealed about it. At −2 the added O is an oxide ion like the rest, and is taken to be the one that is left over when all O are matched to the perfect film's sites by the least movement. At 0 two O are bonded, as a peroxide. The first starts lay within about 3.5 Å of the chosen O, and were followed wherever they relaxed to. The charge −1, which has one hole within 4.2 Å of the added O, was searched from their forms. A single hole counts as trapped if two atoms have at least 0.45 of its spin in r²SCAN, by Hirshfeld's moments. r²SCAN tends to spread a hole, and to distort the film too little about it. It may find none where a hybrid would, and the hybrids' single points may bind one too weakly. That, or a missed form, would make the correlation energy U too low. So a hole was also relaxed in HSE06 directly, with the metals pushed back from one O near the defect, and the spin set there. It began from r²SCAN's lowest minimum, or from the form with no hole, and r²SCAN's starts may include its result. In \"HSE06, relaxed\", levels and comparisons between sites take the lower of the two forms, unless that hole went over 4.2 Å away. Where it's over 0.1 eV the lower, those comparisons leave out the other methods' values that involve this charge, as a film's means always do. They leave out those values in every method where HSE06's hole didn't stay at the defect, and r²SCAN's lies over 0.2 eV above one that spread or went elsewhere. A hop moves the defect by over 1.5 Å, or changes which anions are bonded to each other. It keeps its charge all the way, and in r²SCAN has a barrier back of at least 0.15 eV. Ways on which the charge leaves for a band weren't aimed at, and don't count. An oxide ion often moves by pushing on the next, so any O within 3 Å of it may make that move. But where the spare's own place moves no more than 1.5 Å, it's called a rearrangement, and isn't ranked among the ion's hops. A peroxide's paths were searched without spin, so a lower one on which its two holes part would be missed. A hop's barrier is r²SCAN's highest saddle over the start, with no zero-point energy or correction for images. Where it has several, those within 0.1 eV of that one were tested too, and some lower ones, as where its prefactor is large. So was every saddle at which a peroxide's bond is over 1.6 Å long, or shared with a third O, as the hybrids raise those. Its rate adds the waiting time over any of them that lengthens the wait by a quarter or more in some method. An untested one may still be the slowest. A rate is along that one way, and counts no time in any minimum but the start. A hop's end may fall further. A single hop may be undone, so these aren't the activation energies of diffusion. Rates are from harmonic transition-state theory with quantum modes and no thermal expansion, times Skodje and Truhlar's tunnelling factor for a parabolic barrier. A prefactor is one saddle's rate divided by exp(−barrier/kT), so it includes the zero-point energy, which the barrier leaves out. Every method's rate has r²SCAN's prefactor, in which any other mode within 15 cm⁻¹ of zero counts as 15. A hop is a site's lowest of its sort in r²SCAN, even where the defect would sooner ionise. A site has no value where none of that sort was converged, and may have none where its search suggests a lower one, so those that have one needn't be typical. Nor has it one in a method in which the hop is shallow, with a filled level at its start or a counted saddle over the conduction edge or within 0.3 eV of it. Of a site's hops that end with the same sort of bonds among anions, only the lowest counts, and none does where a lower way was left unjoined. Two sites that lead to one form and hop count once. Each quantity is over the sites that have it in all the methods shown, if there are at least four, and a method that lacks over a fifth of its sites isn't shown. Any groups are by the metals about the defect's anion at the start.", "film's_making": "The film is modelled by 8 cubic, periodic and stoichiometric cells of 171 atoms, with no surface and no hydrogen of their own. A learned potential cooled each from a melt, at 10 K/ps from 1,900 to 700 K, at no pressure. r²SCAN relaxed the cells to zero pressure, though a cube keeps a shear stress of about 1 GPa, and aged them: it put a vacancy (neutral, and +2) or a proton at each O, or a hydride beside each metal atom, relaxed, undid that and relaxed again, and kept any form that was over 0.04 eV lower with no O–O or metal–metal bond. A wider search can still find lower ones. A sputtered or ALD film isn't made so, and its structure may differ.", "known_errors": {"hops": "At 14 sites of seven such defects in two compositions, r²SCAN's search was repeated with about twice the starts and paths. Two, of F and Cl in an O's place, found lower starts and hadn't ended. Of the others' 14 lowest barriers, eight stayed within 0.05 eV, and six fell, by 3 to 23%, so a lower hop is often missed. Converged again in cells four times as large, in r²SCAN at the lower cutoff, 13 barriers moved by 0.06 eV (root mean square; 4% of their mean), and one of them by about 20%. Another, which moves 26 atoms, didn't converge there. At the same structures, 94 r²SCAN barriers, none of them O₂'s, differed in VASP by 0.05 eV (root mean square; 4% of their mean), and the oxide ion's by 9%. Against the RPA at the same structures, 131 barriers of F, Cl, N₂ and the oxide ion differed by 8% in r²SCAN, 4% in HSE06, 5% in DD-PBE0 and 14% in HISS (root mean squares, over their mean of 1.3 eV). But 31 of a peroxide were on average 5% under the RPA's in r²SCAN, and 28% over it in HSE06, 33% in DD-PBE0 and 55% in HISS. These defects' prefactors weren't tested, and nor was the harmonic approximation."}, "lab_check": {"hops": "We know of no measured barrier or rate that is surely this defect's, so these values are unchecked."}, "density_g/cm³": 6.1, "sites": "16 in 8 cells, each an O that was chosen at random, apart from its cell's others", "sites_at_which_a_hop_was_found,_by_charge": {"−2": 16, "0": 16}, "the barrier of the lowest hop found at charge −2 (the spare oxide ion moves on), in eV": {"sites": 12, "mean": {"r²SCAN": 0.85, "HSE06": 0.84, "DD-PBE0": 0.85, "HISS": 0.87, "HSE06, relaxed": 0.84}, "standard_deviation": {"r²SCAN": 0.34, "HSE06": 0.34, "DD-PBE0": 0.34, "HISS": 0.4, "HSE06, relaxed": 0.34}, "least": {"r²SCAN": 0.21, "HSE06": 0.14, "DD-PBE0": 0.14, "HSE06, relaxed": 0.14}, "most": {"r²SCAN": 1.26, "HSE06": 1.18, "DD-PBE0": 1.21, "HISS": 1.46, "HSE06, relaxed": 1.21}, "note": "At 5 of them, in some method and with electrons at the conduction edge, the defect may sooner change its charge."}, "log10 of the rate per second of the lowest hop found at charge −2 (the spare oxide ion moves on), at 100 °C": {"sites": 12, "mean": {"r²SCAN": 1.5, "HSE06": 1.6, "DD-PBE0": 1.6, "HISS": 1.2, "HSE06, relaxed": 1.7}, "standard_deviation": {"r²SCAN": 4.7, "HSE06": 4.5, "DD-PBE0": 4.5, "HISS": 4.9, "HSE06, relaxed": 4.5}}, "log10 of the rate per second of the lowest hop found at charge −2 (the spare oxide ion moves on), at 250 °C": {"sites": 12, "mean": {"r²SCAN": 4.8, "HSE06": 4.9, "DD-PBE0": 4.9, "HISS": 4.6, "HSE06, relaxed": 4.9}, "standard_deviation": {"r²SCAN": 3.3, "HSE06": 3.2, "DD-PBE0": 3.2, "HISS": 3.5, "HSE06, relaxed": 3.2}}, "log10 of the rate per second of the lowest hop found at charge −2 (the spare oxide ion moves on), at 400 °C": {"sites": 12, "mean": {"r²SCAN": 6.6, "HSE06": 6.7, "DD-PBE0": 6.7, "HISS": 6.5, "HSE06, relaxed": 6.7}, "standard_deviation": {"r²SCAN": 2.6, "HSE06": 2.5, "DD-PBE0": 2.5, "HISS": 2.7, "HSE06, relaxed": 2.5}}, "the barrier of the lowest hop found at charge 0 (the O–O bond passes to another pair of O), in eV": {"sites": 16, "mean": {"r²SCAN": 1.06, "HSE06": 1.41, "DD-PBE0": 1.46, "HISS": 1.71, "HSE06, relaxed": 1.41}, "standard_deviation": {"r²SCAN": 0.25, "HSE06": 0.25, "DD-PBE0": 0.25, "HISS": 0.28, "HSE06, relaxed": 0.25}, "least": {"r²SCAN": 0.43, "HSE06": 0.79, "DD-PBE0": 0.83, "HISS": 1.07, "HSE06, relaxed": 0.79}, "most": {"r²SCAN": 1.49, "HSE06": 1.81, "DD-PBE0": 1.85, "HISS": 2.18, "HSE06, relaxed": 1.81}, "note": "At 16 of them, in some method and with electrons at the conduction edge, the defect may sooner change its charge."}, "log10 of the rate per second of the lowest hop found at charge 0 (the O–O bond passes to another pair of O), at 100 °C": {"sites": 16, "mean": {"r²SCAN": -1.0, "HSE06": -5.8, "DD-PBE0": -6.4, "HISS": -9.8, "HSE06, relaxed": -5.9}, "standard_deviation": {"r²SCAN": 3.3, "HSE06": 3.3, "DD-PBE0": 3.3, "HISS": 3.6, "HSE06, relaxed": 3.3}}, "log10 of the rate per second of the lowest hop found at charge 0 (the O–O bond passes to another pair of O), at 250 °C": {"sites": 16, "mean": {"r²SCAN": 3.0, "HSE06": -0.4, "DD-PBE0": -0.9, "HISS": -3.3, "HSE06, relaxed": -0.4}, "standard_deviation": {"r²SCAN": 2.4, "HSE06": 2.3, "DD-PBE0": 2.3, "HISS": 2.6, "HSE06, relaxed": 2.3}}, "log10 of the rate per second of the lowest hop found at charge 0 (the O–O bond passes to another pair of O), at 400 °C": {"sites": 16, "mean": {"r²SCAN": 5.2, "HSE06": 2.6, "DD-PBE0": 2.2, "HISS": 0.4, "HSE06, relaxed": 2.6}, "standard_deviation": {"r²SCAN": 1.8, "HSE06": 1.8, "DD-PBE0": 1.8, "HISS": 2.0, "HSE06, relaxed": 1.8}}}